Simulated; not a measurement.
{"title": "Electromigration barriers: the Al antisite with a vacancy in Al8Mo3", "crystal": {"formula": "Al8Mo3", "structure": "space group C2/m", "space group": "C2/m (12)", "r²SCAN conventional cell's edges in Å, and its angles": [9.175, 3.632, 10.029, 90.0, 100.899, 90.0]}, "method": "Plane-wave PAW DFT in our DFT code, in a periodic cell of 99 sites, at the perfect crystal's lattice at 0 K, with no spin–orbit coupling or zero-point energy. The learned potential PET-MAD proposed the starting structures, and gives none of the values. Structures and vibrations are r²SCAN's, without spin, with 0.25 eV of Gaussian smearing and k-points about 0.25 Å⁻¹ apart. Energies are single points on an interpolated mesh that is three times as fine, extrapolated from 0.15 eV of smearing to none, each with a search for lower electronic and magnetic states at 0.38 Å⁻¹. PBEsol and RPBE take those structures, scaled to their own volumes of the crystal. The smooth cutoff's middle is 450 eV in r²SCAN and 360 eV in the others. Each energy is corrected to zero pressure, by r²SCAN's stress and bulk modulus. The vibrations of the saddle of hop 10 and the saddle of hop 12 were run separately, in 19 minutes on an H100, and aren't among its listed runs.", "lab_check": "This method missed its lab check. The main method differed from the measured values of 12 energies of vacancies' formation and migration by 12% on average; 5 elements' activation energies of self-diffusion by 3% on average; 5 elements' diffusion coefficients at high temperatures by a factor of 6.9 on average (all too low); 7 tracers' activation energies in compounds by 27% on average (5 too high); and 4 tracers' diffusion coefficients in compounds by a factor of 110 on average (all too low). Those are in Al, Co, Cu, Mo, MoSi2, Ni2Si, Ni3Al, NiAl, TiAl and W, and we found no firm value for Ru, Rh or Ir. Only the compounds' tracers were outside our limits. Compounds were taken as exactly stoichiometric, though a slight excess of one element can move their energies by more than these misses.", "our_tests": "In r²SCAN, in five or six crystals of high symmetry, cells of over twice the size moved 24 single defects' formation energies by 2% on average (0.13 eV at most), and 10 vacancies' barriers by 2% (0.08 eV). One of those cells' 9 searches for an interstitial missed its lowest form, by 0.2 eV. Denser k-points moved such energies by under 1% on average, and prefactors by up to threefold. A second search, on another potential, repeated 20 of 20 defects' barriers, and VASP's single points differed on 13 by under 1% on average (0.04 eV at most). A search can still miss a lower form or route. ", "about": "As this defect travels it carries 1 Al atom with it and 2 Mo atoms the other way. A migration barrier is the highest saddle of the lowest route found on which the defect advances without end, over the lowest form that has the same atoms, which needn't lie on that route. How much it carries depends on its number too, so the activation energy adds its formation energy, with atoms taken from or given to the bulk. That is an effective energy at 300 °C, with the chemical potentials that the bulk's single defects set at the exact composition. Rates are from classical harmonic transition-state theory, with the forms in equilibrium with each other, and are poor for barriers under about 0.15 eV. All methods use r²SCAN's vibrations of all the free atoms, in which any mode under 1.0 THz counts as that, but for a saddle's unstable one. Diffusion is that of a walk on the listed hops. A hop with no prefactor of its own takes that of r²SCAN's limiting one, and a form with no vibrations of its own takes the entropy of r²SCAN's lowest. The walk's count of parallel paths can be threefold off. The temperatures stand for a working chip, an accelerated test and the hottest step in making its wiring, at zero pressure. The current's force isn't calculated here. Since a and c aren't at right angles, a route along either counts for both, by its component, and some other direction in their plane may have a higher barrier. Lengths are in Å, volumes in Å³, charges in e and moments in μB. Bader charges are rough, and are left out where the program found their basins unstable.", "search": {"about": "The potential tried hops of near atoms of either element into an empty site, and of two in a chain where one alone fell back. The defect had to stay within about 5 Å across, with at most three further misplaced atoms or empty sites. It sought no saddle over 7 eV. r²SCAN screened the likely hops by single points, and refined the lowest routes by climbing-image elastic bands.", "on the potential": {"forms": 369, "elastic bands": 697}, "in r²SCAN": {"single points": 34, "relaxations": 14, "elastic bands": 14}}, "effective formation energy of its lowest form, eV": {"r²SCAN": 3.7, "PBEsol": 3.22, "RPBE": 3.18, "spread": "0.52 eV, or 15% of their mean size"}, "binding energy of form 1 against its parts far apart (Mo vacancy and Al on Mo's site), in eV, positive if bound": {"r²SCAN": 0.31, "PBEsol": 0.27, "RPBE": 0.27}, "supercell": [[0.0, 10.8969, 0.0], [7.2788, 0.0, 9.8477], [6.4837, -5.4485, -9.8477]], "perfect crystal, in r²SCAN": {"Al": {}, "Mo": {}}, "forms, with energies over each method's lowest": [{"form": 1, "energy, eV": {"r²SCAN": 0.0, "PBEsol": 0.0, "RPBE": 0.0}, "in r²SCAN": {"parts": [{"part": "Mo vacancy", "site's multiplicity and symmetry": "2, 2/m", "neighbours": {"Al": "2 at 2.48, 2 at 2.49, 1 at 2.73, 2 at 2.78, 1 at 2.80, 1 at 2.84, 1 at 2.87, 1 at 3.03, 1 at 3.09"}, "neighbours in the perfect cell": {"Al": "4 at 2.63, 4 at 2.79, 2 at 2.81, 2 at 2.98"}}, {"part": "Al on Mo's site", "site's multiplicity and symmetry": "4, m", "neighbours": {"Al": "1 at 2.63, 1 at 2.66, 1 at 2.74, 2 at 2.76, 1 at 2.80, 1 at 2.82, 1 at 2.89, 1 at 2.92, 1 at 2.94, 1 at 3.31", "Mo": "1 at 2.76"}}], "the parts' distances from each other, from an antisite's lattice site": [4.9], "structure": {"elements, in order": "Al73Mo25", "positions": [[7.2616, 1.8657, -0.8254], [6.5105, 7.2525, 0.887], [3.8933, 7.2628, 1.7627], [9.8173, 1.9289, -1.6798], [7.6568, 1.8181, -7.0883], [6.093, 7.2662, 7.1094], [8.9203, 1.7862, -4.5564], [4.9604, 7.2659, 4.5089], [7.2372, -1.7938, -0.8793], [6.4549, 3.6269, 0.9174], [3.888, 3.6418, 1.7879], [9.8833, -1.8174, -1.7521], [7.6808, -1.8714, -7.2024], [6.0888, 3.6306, 7.1252], [8.8452, -1.8491, -4.5003], [4.9282, 3.6303, 4.5331], [11.8267, 0.0185, -0.894], [11.0967, 5.4302, 0.8796], [8.4679, 5.3277, 1.6651], [7.9845, 5.4421, 8.0762], [5.7748, 5.4417, 2.7496], [3.4244, 5.4567, -2.6869], [6.9371, 5.4385, 5.3461], [9.4888, 5.4969, 4.5153], [7.2129, 5.4184, -0.8949], [6.5058, 0.0233, 0.9023], [3.8954, -0.0032, 1.789], [9.8495, 5.3425, -1.6874], [7.6831, 5.4986, -7.1823], [6.0932, -0.0055, 7.1077], [8.8521, 5.5071, -4.5019], [4.9355, 0.0001, 4.5197], [11.8341, -3.6498, -0.8951], [11.1004, 1.8301, 0.8883], [8.4647, 1.9302, 1.6795], [7.9835, 1.8105, 8.0825], [5.7754, 1.8222, 2.7491], [3.3972, 1.8093, -2.7079], [6.9402, 1.8163, 5.3363], [9.5217, 1.7848, 4.5125], [2.6988, 3.6246, -0.8808], [1.9168, 9.0753, 0.8957], [5.7154, 3.629, -8.1285], [5.3652, 3.4873, -1.8006], [10.3565, 3.6393, 2.7932], [7.9429, 3.5756, -2.8353], [4.1994, 3.7252, -4.5373], [6.8599, 3.8008, -5.4355], [11.8686, 3.6239, -0.8997], [11.0864, -1.816, 0.8733], [8.4553, -1.8156, 1.7634], [7.9916, 9.0866, 8.0774], [5.7826, 9.0858, 2.7327], [3.4253, -1.8124, -2.6848], [6.947, 9.0845, 5.333], [9.5001, -1.845, 4.4986], [2.6995, 0.003, -0.8737], [1.9182, 5.4572, 0.8841], [5.7616, -0.0026, -8.1123], [5.3409, 0.1566, -1.7937], [10.3271, 0.0003, 2.6918], [8.0101, 0.0068, -2.7285], [4.1861, -0.11, -4.5683], [6.8571, -0.1949, -5.4545], [2.6752, 7.2683, -0.8775], [1.9293, 1.8123, 0.8575], [5.7463, -3.635, -8.1129], [5.3093, 7.2759, -1.7386], [10.3416, 7.2482, 2.6951], [8.002, -3.6369, -2.6889], [4.239, 7.2767, -4.5039], [6.8328, -3.6172, -5.3341], [6.056, 1.7738, -3.9081], [0.0137, 7.262, -0.0041], [7.6706, 7.2394, 3.3435], [0.0008, 3.6288, -0.0063], [6.099, -1.7972, -3.3437], [7.6546, 3.6372, 3.3922], [4.5841, 5.4395, -0.0071], [10.6607, 0.0243, -3.3401], [4.9759, 5.4485, -6.4966], [0.0076, -0.0023, -0.0009], [6.0958, 5.4663, -3.3473], [7.6774, 0.0222, 3.3576], [4.56, 1.8175, 0.0872], [10.6807, -3.6542, -3.3316], [4.9893, 1.8072, -6.4557], [8.8238, 3.6234, 6.4959], [3.0613, 9.0862, 3.3615], [4.5922, -1.7988, 0.002], [10.6852, 3.6228, -3.3701], [4.9684, -1.8198, -6.5106], [9.1739, 0.0003, 0.0153], [8.8196, 0.0008, 6.4936], [3.0536, 5.4436, 3.3619], [9.1751, -3.6516, 0.0054], [8.7984, 7.2666, 6.4997], [3.0746, 1.8197, 3.3629]]}}}, {"form": 2, "energy, eV": {"r²SCAN": 0.58, "PBEsol": 0.57, "RPBE": 0.58}, "in r²SCAN": {"parts": [{"part": "Mo vacancy", "site's multiplicity and symmetry": "4, m"}, {"part": "Al on Mo's site", "site's multiplicity and symmetry": "4, m"}], "the parts' distances from each other, from an antisite's lattice site": [4.93], "other atoms far off any site, with that distance": [["Al", 0.6]]}}, {"form": 3, "energy, eV": {"r²SCAN": 0.72, "PBEsol": 0.69, "RPBE": 0.7}, "in r²SCAN": {"parts": [{"part": "Mo vacancy", "site's multiplicity and symmetry": "4, m"}, {"part": "Al on Mo's site", "site's multiplicity and symmetry": "4, m"}], "the parts' distances from each other, from an antisite's lattice site": [5.01]}}, {"form": 4, "energy, eV": {"r²SCAN": 0.75, "PBEsol": 0.71, "RPBE": 0.71}, "in r²SCAN": {"parts": [{"part": "Mo vacancy", "site's multiplicity and symmetry": "4, m"}, {"part": "Al on Mo's site", "site's multiplicity and symmetry": "4, m"}], "the parts' distances from each other, from an antisite's lattice site": [4.93]}}, {"form": 5, "energy, eV": {"r²SCAN": 0.86, "PBEsol": 0.78, "RPBE": 0.78}, "in r²SCAN": {"parts": [{"part": "Mo vacancy", "site's multiplicity and symmetry": "4, m"}, {"part": "Al on Mo's site", "site's multiplicity and symmetry": "4, m"}, {"part": "Al on Mo's site", "site's multiplicity and symmetry": "4, m"}, {"part": "Mo on Al's site", "site's multiplicity and symmetry": "4, m"}], "the parts' distances from each other, from an antisite's lattice site": [4.93, 4.93, 2.77, 3.63, 2.69, 2.69]}}, {"form": 6, "energy, eV": {"r²SCAN": 1.09, "PBEsol": 1.07, "RPBE": 1.06}, "in r²SCAN": {"parts": [{"part": "Mo vacancy", "site's multiplicity and symmetry": "4, m"}, {"part": "Al on Mo's site", "site's multiplicity and symmetry": "4, m"}], "the parts' distances from each other, from an antisite's lattice site": [3.63]}}, {"form": 7, "energy, eV": {"r²SCAN": 1.22, "PBEsol": 1.19, "RPBE": 1.16}, "in r²SCAN": {"parts": [{"part": "Al vacancy", "site's multiplicity and symmetry": "4, m"}, {"part": "Al on Mo's site", "site's multiplicity and symmetry": "4, m"}, {"part": "Al on Mo's site", "site's multiplicity and symmetry": "4, m"}], "the parts' distances from each other, from an antisite's lattice site": [2.77, 2.69, 4.93]}}, {"form": 8, "energy, eV": {"r²SCAN": 1.23, "PBEsol": 1.15, "RPBE": 1.13}, "in r²SCAN": {"parts": [{"part": "Mo vacancy", "site's multiplicity and symmetry": "4, m"}, {"part": "Al on Mo's site", "site's multiplicity and symmetry": "4, m"}, {"part": "Al on Mo's site", "site's multiplicity and symmetry": "4, m"}, {"part": "Mo on Al's site", "site's multiplicity and symmetry": "4, m"}], "the parts' distances from each other, from an antisite's lattice site": [4.93, 3.63, 2.69, 4.93, 2.77, 2.69]}}, {"form": 9, "energy, eV": {"r²SCAN": 1.41, "PBEsol": 1.35, "RPBE": 1.34}, "in r²SCAN": {"parts": [{"part": "Al vacancy", "site's multiplicity and symmetry": "4, m"}, {"part": "Al on Mo's site", "site's multiplicity and symmetry": "4, m"}, {"part": "Al on Mo's site", "site's multiplicity and symmetry": "4, m"}], "the parts' distances from each other, from an antisite's lattice site": [2.69, 2.69, 3.63]}}, {"form": 10, "energy, eV": {"r²SCAN": 1.53, "PBEsol": 1.52, "RPBE": 1.46}, "in r²SCAN": {"parts": [{"part": "Al vacancy", "site's multiplicity and symmetry": "4, m"}, {"part": "Al on Mo's site", "site's multiplicity and symmetry": "4, m"}, {"part": "Al on Mo's site", "site's multiplicity and symmetry": "4, m"}], "the parts' distances from each other, from an antisite's lattice site": [2.54, 4.1, 4.93]}}, {"form": 11, "energy, eV": {"r²SCAN": 1.68, "PBEsol": 1.43, "RPBE": 1.41}, "in r²SCAN": {"parts": [{"part": "Al vacancy", "site's multiplicity and symmetry": "4, m"}, {"part": "Al on Mo's site", "site's multiplicity and symmetry": "4, m"}, {"part": "Al on Mo's site", "site's multiplicity and symmetry": "4, m"}, {"part": "Al on Mo's site", "site's multiplicity and symmetry": "4, m"}, {"part": "Mo on Al's site", "site's multiplicity and symmetry": "4, m"}], "the parts' distances from each other, from an antisite's lattice site": [4.34, 2.78, 2.78, 2.85, 4.93, 4.93, 2.77, 3.63, 2.69, 2.69], "other atoms far off any site, with that distance": [["Al", 1.03], ["Al", 1.0]]}}, {"form": 12, "energy, eV": {"r²SCAN": 2.17, "PBEsol": 2.08, "RPBE": 2.0}, "in r²SCAN": {"parts": [{"part": "Al vacancy", "site's multiplicity and symmetry": "4, m"}, {"part": "Al on Mo's site", "site's multiplicity and symmetry": "4, m"}, {"part": "Al on Mo's site", "site's multiplicity and symmetry": "4, m"}, {"part": "Al on Mo's site", "site's multiplicity and symmetry": "4, m"}, {"part": "Mo on Al's site", "site's multiplicity and symmetry": "4, m"}], "the parts' distances from each other, from an antisite's lattice site": [2.84, 4.69, 2.97, 2.68, 4.93, 4.93, 2.77, 3.63, 2.69, 2.69]}}, {"form": 13, "energy, eV": {"r²SCAN": 3.15, "PBEsol": 2.96, "RPBE": 2.88}, "in r²SCAN": {"parts": [{"part": "Mo vacancy", "site's multiplicity and symmetry": "4, m"}, {"part": "Al on Mo's site", "site's multiplicity and symmetry": "4, m"}, {"part": "Al on Mo's site", "site's multiplicity and symmetry": "4, m"}, {"part": "Mo on Al's site", "site's multiplicity and symmetry": "4, m"}], "the parts' distances from each other, from an antisite's lattice site": [3.63, 4.93, 2.54, 4.93, 2.54, 4.1]}}, {"form": 14, "energy, eV": {"r²SCAN": 3.74, "PBEsol": 3.46, "RPBE": 3.36}, "in r²SCAN": {"parts": [{"part": "Al vacancy", "site's multiplicity and symmetry": "4, m"}, {"part": "Al on Mo's site", "site's multiplicity and symmetry": "4, m"}, {"part": "Al on Mo's site", "site's multiplicity and symmetry": "4, m"}, {"part": "Al on Mo's site", "site's multiplicity and symmetry": "4, m"}, {"part": "Mo on Al's site", "site's multiplicity and symmetry": "4, m"}], "the parts' distances from each other, from an antisite's lattice site": [2.97, 2.84, 2.84, 2.94, 4.93, 4.93, 4.1, 3.63, 2.54, 2.54]}}], "hops, with energies likewise": [{"hop": 1, "from form": 2, "to form": 2, "moves": ["Al goes 2.42 Å, from Al's site to Mo's site", "Al goes 2.25 Å, from Mo's site to Al's site"], "saddle, eV": {"r²SCAN": 1.4, "PBEsol": 1.22, "RPBE": 1.19}}, {"hop": 2, "from form": 8, "to form": 11, "moves": ["Al goes 1.69 Å, from Al's site to off the sites"], "saddle, eV": {"r²SCAN": 1.68, "PBEsol": 1.44, "RPBE": 1.41}}, {"hop": 3, "from form": 9, "to form": 6, "moves": ["Al goes 2.65 Å, from Mo's site to Al's site"], "saddle, eV": {"r²SCAN": 2.06, "PBEsol": 1.9, "RPBE": 1.84}}, {"hop": 4, "from form": 7, "to form": 10, "moves": ["Al goes 2.5 Å, from Al's site to Al's site"], "saddle, eV": {"r²SCAN": 2.21, "PBEsol": 2.08, "RPBE": 2.0}}, {"hop": 5, "from form": 5, "to form": 12, "moves": ["Al goes 2.46 Å, from Al's site to Mo's site"], "saddle, eV": {"r²SCAN": 2.32, "PBEsol": 2.16, "RPBE": 2.08}}, {"hop": 6, "from form": 7, "to form": 4, "moves": ["Al goes 3.16 Å along about ⟨20-1⟩, from Mo's site to Al's site"], "saddle, eV": {"r²SCAN": 2.57, "PBEsol": 2.37, "RPBE": 2.27}}, {"hop": 7, "from form": 3, "to form": 3, "moves": ["Al goes 2.95 Å, from Al's site to Al's site", "Al goes 2.46 Å, from Mo's site to Al's site", "Al goes 2.36 Å, from Al's site to Mo's site"], "saddle, eV": {"r²SCAN": 3.14, "PBEsol": 2.89, "RPBE": 2.77}}, {"hop": 8, "from form": 12, "to form": 8, "moves": ["Al goes 3.02 Å, from Mo's site to Al's site"], "saddle, eV": {"r²SCAN": 3.38, "PBEsol": 3.15, "RPBE": 3.01}}, {"hop": 9, "from form": 13, "to form": 14, "moves": ["Al goes 2.32 Å, from Al's site to Mo's site"], "saddle, eV": {"r²SCAN": 3.87, "PBEsol": 3.54, "RPBE": 3.42}}, {"hop": 10, "from form": 10, "to form": 13, "moves": ["Mo goes 2.57 Å, from Mo's site to Al's site"], "saddle, eV": {"r²SCAN": 3.98, "PBEsol": 3.77, "RPBE": 3.63}, "r²SCAN Vineyard prefactor from form 1, THz": 620.0}, {"hop": 11, "from form": 4, "to form": 3, "moves": ["Mo goes 3.32 Å along about ⟨102⟩, from Mo's site to Mo's site"], "saddle, eV": {"r²SCAN": 4.07, "PBEsol": 3.9, "RPBE": 3.72}, "r²SCAN Vineyard prefactor from form 1, THz": 660.0}, {"hop": 12, "from form": 8, "to form": 7, "moves": ["Mo goes 2.77 Å, from Al's site to Mo's site"], "saddle, eV": {"r²SCAN": 4.26, "PBEsol": 4.09, "RPBE": 3.92}, "r²SCAN Vineyard prefactor from form 1, THz": 1600.0}, {"hop": 13, "from form": 6, "to form": 2, "moves": ["Mo goes 3.36 Å along about ⟨102⟩, from Mo's site to Mo's site"], "saddle, eV": {"r²SCAN": 4.36, "PBEsol": 4.25, "RPBE": 4.05}}, {"hop": 14, "from form": 9, "to form": 5, "moves": ["Mo goes 3.08 Å, from Mo's site to Al's site"], "saddle, eV": {"r²SCAN": 5.65, "PBEsol": 5.32, "RPBE": 5.14}, "r²SCAN Vineyard prefactor from form 1, THz": 13000.0}], "directions": {"along a": {"the hops in one period of r²SCAN's route, each in some orientation and sense": [14, 5, 8, 12, 6, 11, 7, 11, 6, 12, 8, 5, 14, 3, 13, 1, 13, 3], "limiting hop": {"r²SCAN": 14, "PBEsol": 14, "RPBE": 14}, "migration barrier, eV": {"r²SCAN": 5.65, "PBEsol": 5.32, "RPBE": 5.14, "spread": "0.52 eV, or 10% of their mean size"}, "form 1 isn't on this route, whose barrier from its own lowest form is, in eV": {"r²SCAN": 5.07, "PBEsol": 4.75, "RPBE": 4.56}, "activation energy, with its formation, eV": {"r²SCAN": 9.35, "PBEsol": 8.54, "RPBE": 8.32, "spread": "1.04 eV, or 12% of their mean size"}, "r²SCAN migration volume": 6.9, "rates": {"r²SCAN unstable mode, i THz": 4.8, "r²SCAN Vineyard prefactor from form 1, in the fixed cell, THz": 13000.0, "doubt": "This prefactor is over a hundred times our hops' median. Higher saddles tend to have larger ones, as they soften more of the vibrations. We haven't tested whether the harmonic approximation holds there, so these rates may be far off.", "prefactor with thermal expansion, as used, THz": 110000.0, "log10 of the passages over one such saddle each way, per second, over the number of defects in the lowest form": {"100 °C": {"r²SCAN": -59.3, "PBEsol": -54.8, "RPBE": -52.3, "spread": 7.0}, "300 °C": {"r²SCAN": -32.6, "PBEsol": -29.8, "RPBE": -28.1, "spread": 4.5}, "400 °C": {"r²SCAN": -25.3, "PBEsol": -22.8, "RPBE": -21.4, "spread": 3.9}}}, "log10 of the defect's own diffusion coefficient at 300 °C, in cm²/s": {"r²SCAN": -48.2, "PBEsol": -45.3, "RPBE": -43.7}, "limiting saddle, in r²SCAN": {"moving atoms": [{"element": "Mo", "off the straight line": 0.44, "neighbours": {"Al": "1 at 2.39, 1 at 2.53, 1 at 2.58, 1 at 2.64, 1 at 2.91, 1 at 3.07", "Mo": "1 at 2.84"}, "moment": 1.41}], "structure": {"elements, in order": "Al73Mo25", "positions": [[7.2449, 1.705, -0.9679], [6.4861, 7.3168, 0.8572], [3.8822, 7.254, 1.769], [9.7982, 1.7328, -1.9221], [7.6831, 1.8724, -7.1611], [6.0745, 7.2606, 7.0896], [8.8494, 2.0957, -4.584], [4.895, 7.2775, 4.527], [7.2618, -1.6628, -0.971], [6.4796, 3.5849, 0.8538], [3.8775, 3.645, 1.7441], [9.8888, -1.7921, -1.7014], [7.6675, -1.8814, -7.2173], [6.0715, 3.6633, 7.1042], [8.7583, -2.2752, -4.7111], [4.8611, 3.6482, 4.5438], [11.8209, 0.0281, -0.8477], [11.0645, 5.4357, 0.8815], [8.4297, 5.4387, 1.7456], [7.9206, 5.4574, 8.0519], [5.7625, 5.4447, 2.7251], [3.4345, 5.4568, -2.6532], [7.0625, 5.4509, 5.3267], [9.5477, 5.4456, 4.5141], [7.2044, 5.4427, -0.8567], [6.4842, 0.0125, 0.8968], [3.9106, -0.0113, 1.7652], [9.8879, 5.4594, -1.7165], [7.6845, 5.437, -7.25], [6.1048, 0.0149, 7.1412], [8.8592, 5.488, -4.5013], [4.9579, 0.01, 4.5065], [11.8353, -3.6143, -0.8721], [11.0709, 1.8188, 0.8925], [8.4364, 1.8232, 1.7645], [7.9843, 1.8223, 8.0913], [5.7694, 1.8287, 2.7319], [3.3963, 1.832, -2.6409], [6.9352, 1.8242, 5.3475], [9.5217, 1.8412, 4.5324], [2.6807, 3.6523, -0.8688], [1.9122, 9.0704, 0.8564], [5.7434, 3.6121, -8.0938], [5.3265, 3.5019, -1.8164], [10.3456, 3.6228, 2.7261], [7.9652, 3.6956, -2.6869], [4.2277, 3.6758, -4.4745], [6.856, 3.8095, -5.3661], [11.8159, 3.6028, -0.8976], [11.0788, -1.7983, 0.9074], [8.4355, -1.802, 1.7731], [7.9746, 9.0844, 8.0867], [5.775, 9.0841, 2.7285], [3.396, -1.8207, -2.6471], [6.9368, 9.1116, 5.3506], [9.5178, -1.8297, 4.522], [2.6836, -0.0034, -0.8613], [1.9253, 5.4594, 0.8897], [5.7595, 0.0094, -8.086], [5.2549, 0.0129, -1.8076], [10.3494, 0.0125, 2.7281], [6.2012, -1.7683, -3.7098], [4.1813, -0.0007, -4.5422], [7.0533, -0.0231, -5.4695], [2.6826, 7.2586, -0.8695], [1.9079, 1.8112, 0.8395], [5.7337, -3.624, -8.1051], [5.3285, 7.4197, -1.7921], [10.3396, 7.2671, 2.7163], [7.9761, -3.6536, -2.6167], [4.1988, 7.2258, -4.4842], [6.7816, -3.8332, -5.4217], [6.2366, 1.7384, -3.6972], [-0.0103, 7.2605, 0.0021], [7.659, 7.2616, 3.377], [-0.0177, 3.6492, 0.0], [7.658, 3.6425, 3.3817], [4.593, 5.458, -0.0249], [9.3132, -0.2061, -3.647], [4.9589, 5.4427, -6.4818], [-0.023, -0.0004, 0.0021], [6.0723, 5.4815, -3.3131], [7.6792, 0.0138, 3.3878], [4.5425, 1.8101, 0.0701], [10.6791, -3.625, -3.341], [5.0151, 1.7917, -6.405], [9.1641, 3.6121, -0.0069], [8.8035, 3.6355, 6.5037], [3.089, 9.1187, 3.3411], [4.5514, -1.798, 0.0734], [10.6961, 3.7024, -3.3489], [5.0079, -1.7975, -6.4235], [9.1765, 0.0176, 0.0506], [8.836, 0.0069, 6.5075], [3.0559, 5.4193, 3.3725], [9.1607, -3.6227, 0.0243], [8.8032, 7.2744, 6.499], [3.0927, 1.7593, 3.2864]]}}}, "along b": {"the hops in one period of r²SCAN's route, each in some orientation and sense": [11, 7, 11, 6, 4, 10, 9, 9, 10, 4, 6, 11, 7, 11, 6, 4, 10, 9, 9, 10, 4, 6], "limiting hop": {"r²SCAN": 11, "PBEsol": 11, "RPBE": 11}, "migration barrier, eV": {"r²SCAN": 4.07, "PBEsol": 3.9, "RPBE": 3.72, "spread": "0.35 eV, or 9% of their mean size"}, "form 1 isn't on this route, whose barrier from its own lowest form is, in eV": {"r²SCAN": 3.35, "PBEsol": 3.21, "RPBE": 3.03}, "activation energy, with its formation, eV": {"r²SCAN": 7.77, "PBEsol": 7.12, "RPBE": 6.9, "spread": "0.87 eV, or 12% of their mean size"}, "r²SCAN migration volume": 3.6, "rates": {"r²SCAN unstable mode, i THz": 2.8, "r²SCAN Vineyard prefactor from form 1, in the fixed cell, THz": 660.0, "prefactor with thermal expansion, as used, THz": 2000.0, "log10 of the passages over one such saddle each way, per second, over the number of defects in the lowest form": {"100 °C": {"r²SCAN": -39.7, "PBEsol": -37.4, "RPBE": -35.0, "spread": 4.7}, "300 °C": {"r²SCAN": -20.5, "PBEsol": -19.0, "RPBE": -17.4, "spread": 3.1}, "400 °C": {"r²SCAN": -15.2, "PBEsol": -13.9, "RPBE": -12.6, "spread": 2.6}}}, "log10 of the defect's own diffusion coefficient at 300 °C, in cm²/s": {"r²SCAN": -36.7, "PBEsol": -35.1, "RPBE": -33.6}, "limiting saddle, in r²SCAN": {"moving atoms": [{"element": "Mo", "off the straight line": 0.38, "neighbours": {"Al": "1 at 2.45, 1 at 2.49, 1 at 2.66, 1 at 2.74, 1 at 2.89, 1 at 3.05, 1 at 3.07, 1 at 3.15"}, "moment": 1.09}], "structure": {"elements, in order": "Al73Mo25", "positions": [[7.2874, 1.8107, -0.8485], [6.454, 7.2497, 0.903], [3.8089, 7.0793, 1.9417], [9.9485, 1.5826, -2.0014], [7.6834, 1.8184, -7.1159], [6.095, 7.2772, 7.1499], [8.8863, 2.0021, -4.5799], [4.9363, 7.3929, 4.5584], [7.2676, -1.7696, -0.9171], [6.446, 3.6563, 0.9433], [3.8233, 3.9312, 2.0364], [9.9395, -1.4901, -2.0524], [7.6897, -1.8451, -7.1367], [6.0891, 3.6691, 7.0847], [8.5236, -2.2675, -4.4586], [5.2183, 3.3032, 4.4712], [11.8708, 0.0164, -0.8385], [11.0856, 5.4682, 0.8544], [8.4555, 5.4493, 1.7269], [7.9573, 5.4473, 8.0734], [5.792, 5.4475, 2.9058], [3.3983, 5.4451, -2.6742], [6.9783, 5.4465, 5.3111], [9.509, 5.4729, 4.4777], [7.2273, 5.3876, -0.8334], [6.4918, -0.0249, 0.857], [3.8739, 0.0191, 1.7452], [9.9152, 5.4817, -1.7194], [7.6872, 5.5164, -7.2339], [6.1008, 0.0257, 7.161], [8.8332, 5.535, -4.4971], [4.959, 0.0377, 4.5076], [11.8206, -3.5609, -0.9074], [11.1018, 1.813, 0.8814], [8.4745, 1.8063, 1.7417], [7.9967, 1.8385, 8.0977], [5.8138, 1.7478, 2.6054], [3.3989, 1.8328, -2.7063], [7.0538, 1.7291, 5.343], [9.5811, 1.811, 4.4951], [2.704, 3.6414, -0.8689], [1.9305, 9.0714, 0.8774], [5.7892, 3.6369, -8.1038], [5.3175, 3.4976, -1.7581], [10.3557, 3.6376, 2.6889], [8.0337, 3.6689, -2.7019], [4.1789, 3.7478, -4.5595], [6.8867, 3.8565, -5.4317], [11.8316, 3.6217, -0.8862], [11.0748, -1.7901, 0.8705], [8.4426, -1.8134, 1.7264], [7.9928, 9.1025, 8.0901], [5.7446, 9.0911, 2.6973], [3.4106, -1.8211, -2.6675], [6.9326, 9.1285, 5.3428], [9.494, -1.8273, 4.5068], [2.6977, 0.0316, -0.8563], [1.8956, 5.4607, 0.8423], [5.8284, 0.0078, -8.0778], [5.3101, 0.1341, -1.8143], [10.3672, -0.0124, 2.7104], [7.9332, -0.0054, -2.9316], [4.2104, -0.0942, -4.5175], [6.8581, -0.1632, -5.3795], [2.6703, 7.2624, -0.8723], [1.9467, 1.8784, 0.8766], [5.7485, -3.6103, -8.1158], [5.2776, 7.2459, -1.7102], [10.3461, 7.2849, 2.6991], [7.9503, -3.7116, -2.5293], [4.1845, 7.2585, -4.4829], [6.6893, -3.7567, -5.3551], [6.0486, 1.9219, -3.8462], [0.0036, 7.3049, -0.0123], [7.6717, 7.2763, 3.3519], [-0.0038, 3.6279, -0.0031], [6.0438, -1.8923, -3.331], [7.7149, 3.595, 3.35], [4.5818, 5.4384, -0.0051], [4.9541, 5.4559, -6.5167], [-0.0037, 0.029, -0.0024], [6.0674, 5.4175, -3.3194], [7.6976, -0.0135, 3.3504], [4.5688, 1.8559, 0.113], [10.6696, -3.588, -3.3668], [5.0325, 1.808, -6.4274], [9.1845, 3.6103, -0.0244], [8.8028, 3.6394, 6.4728], [3.0574, 9.1555, 3.3295], [4.5729, -1.8174, 0.0161], [10.6854, 3.7, -3.3312], [4.9879, -1.8077, -6.4813], [9.1706, 0.0171, 0.0005], [8.8246, 0.0182, 6.5033], [3.5384, 5.0704, 4.9605], [9.1787, -3.5937, -0.0211], [8.761, 7.2608, 6.4854], [3.1078, 1.848, 3.3685]]}}}, "along c": {"note": "In r²SCAN the lowest routes run no nearer than 79° to this direction, and count by their component. To go straight that way takes a higher hop.", "the hops in one period of r²SCAN's route, each in some orientation and sense": [14, 5, 8, 12, 6, 11, 7, 11, 6, 12, 8, 5, 14, 3, 13, 1, 13, 3], "limiting hop": {"r²SCAN": 14, "PBEsol": 14, "RPBE": 14}, "energies and rates": "the same as along a", "log10 of the defect's own diffusion coefficient at 300 °C, in cm²/s": {"r²SCAN": -49.7, "PBEsol": -46.8, "RPBE": -45.1}}}, "for reference, copper's vacancy, calculated alike": {"migration barrier, eV": {"r²SCAN": 0.81, "PBEsol": 0.82, "RPBE": 0.69}, "activation energy, with its formation, eV": {"r²SCAN": 1.96, "PBEsol": 2.07, "RPBE": 1.68}}, "doubts": ["Some of these results are doubtful; see the notes after them."], "notes_on_the_results": {"doubts": ["The potential's search left paths untried or unsettled that might be lower.", "The search found other magnetic states, lower by up to 0.11 eV in r²SCAN and 0.03 eV in RPBE. Their energies are used, but their structures weren't relaxed again. r²SCAN tends to overstate metals' magnetism."]}, "run_times": ["r²SCAN relaxation of the crystal, and its stresses in each functional, in our DFT code (11 atoms): 208 s on 16 vCPUs (AMD EPYC).", "r²SCAN relaxation in our DFT code (99 atoms): 7 s on one H200.", "r²SCAN single point, with a search for lower electronic states, in our DFT code (99 atoms): 14 s on one H200.", "PBEsol single point, with a search for lower electronic states, in our DFT code (99 atoms): 11 s on one H200.", "RPBE single point, with a search for lower electronic states, in our DFT code (99 atoms): 12 s on one H200.", "r²SCAN vibrations in our DFT code, 2 runs (99 atoms): 23 to 25 s each on one H200.", "search for forms and paths on a learned potential (98 atoms): 5,975 s on 16 vCPUs (AMD EPYC).", "r²SCAN single points on proposed structures in our DFT code, 6 runs (98 atoms): 14 to 19 s each on one H100.", "r²SCAN relaxation in our DFT code, 14 runs (98 atoms): 10 to 14 s each on one H100.", "r²SCAN climbing-image elastic band in our DFT code, 14 runs (98 atoms): 19 to 38 s each on one H100.", "r²SCAN single point, with a search for lower electronic states, in our DFT code, 28 runs (98 atoms): 18 to 29 s each on one H100.", "PBEsol single point, with a search for lower electronic states, in our DFT code, 28 runs (98 atoms): 13 to 23 s each on one H100.", "RPBE single point, with a search for lower electronic states, in our DFT code, 28 runs (98 atoms): 13 to 20 s each on one H100.", "r²SCAN vibrations, for some of the atoms, in our DFT code, 21 runs (98 atoms): 79 to 93 s each on one H100."]}